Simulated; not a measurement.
{"material": "Cmcm NiB(010) on R-3c LaAlO₃(11-20)", "family": "metals on semiconductors and insulators", "design": {"substrate": "LaAlO3", "film": "NiB", "fit": 1}, "method": "One abrupt interface between two stoichiometric slabs in vacuum, at 0 K, with the film strained to the substrate. Indices are on the axes of each space group's standard setting. Each crystal was relaxed beforehand in r²SCAN+rVV10 in VASP. The learned potential PET-MAD ranked its faces and endings, and with D3 chose the arrangement, and but for magnetic metals and some other magnets set the film's thinning and inner displacements and each slab's far face, which DFT holds as they are. r²SCAN+rVV10 in our DFT code (PAW, 480 eV, dipole correction) relaxed up to 6 Å on each side of the interface, and the same atoms of each slab alone, for up to three pairs of endings. The values are those of the pair with the highest work of separation less the cost of its two cuts, which is the potential's less what the bare slabs gain in DFT. Band edges are those of the unstrained bulk crystals in HSE06, plus any spin–orbit shift from r²SCAN in VASP, lined up by the atoms' potentials in each slab's middle, and followed to the interface along any field there.", "check_against_measurements": {"summary": "The barriers were compared with published measurements on 249 pairs, whatever face was measured and with a pair's two barriers related by its measured gap, and were 0.45 eV off for electrons and 0.53 for holes (root mean square), with the largest misses on wide gaps. Their differences between two substrates under one metal beat predicting none, though for electrons only narrowly without the gaps of over 5 eV, but those between two metals on one substrate didn't: they were 0.44 eV off against 0.38, though 70% of those measured at 0.2 eV or more had the right sign. The works were compared with those of 62 pairs, mostly from liquid drops on ceramics or glass and then raised by 28% (the median by which the solid metals' calculated surface energies exceed their liquids' measured surface tensions), and were 0.76 J/m² too high on average, most of all on nitrides, SiC and diamond, and their differences were worse than predicting none (1.04 against 0.54 J/m²). The dipole is unchecked. Where two metals' barriers were calculated to differ by 0.65 eV or more, the measured difference was typically a third of that, so a ranking of metals is the calculation's, and may not hold in real contacts. The 25 electron barriers that were calculated at 0.6 eV or less, with 1.5 eV or more for holes, were 0.5 eV too low on average. About a fifth of the library was added after this comparison: most of its magnets, ordered alloys and semimetals, every crystal of over 24 atoms, and those with Pr, Nd or a noble gas. Eleven electron barriers with those metals, seven of them Cr's, were then 0.77 eV off, or 0.43 without Cr on BN, which was 2.2 eV too low. Three more were stopped unfinished.", "properties": {"electron barrier": {"bar": "missed, with an error in a change of substrate of 0.63 eV, against a bar of 0.40 and 1.31 for predicting no change", "least_change_taken_as_resolved": "0.65 eV"}, "hole barrier": {"bar": "missed, with an error in a change of substrate of 0.80 eV, against a bar of 0.40 and 1.71 for predicting no change", "least_change_taken_as_resolved": "0.8 eV"}}, "failed": {"a barrier's change between two metals on one substrate": "an error of 0.44 eV, against a bar of 0.40 and 0.38 for predicting no change", "work of separation": "an error in a change of 1.04 J/m², against a bar of 0.45 and 0.54 for predicting no change"}}, "known_limit": "Against measurements of liquid metals on crystals with a gap, this method's works of separation did worse than predicting no change. They are those of ideal, clean faces, and can be many times the measured ones, above all on diamond, SiC and nitrides.", "warnings": ["Nothing tests how far the two crystals would react in time, or whether this interface could be grown. Other faces, endings or oxygen contents can give very different values."], "caution": "Some of these results are doubtful; see the notes after them.", "substrate": {"formula": "LaAlO3", "space_group": "R-3c", "lattice_lengths_A": [5.35, 5.35, 13.066], "face": "(11-20)", "cells_in_the_ending": 1, "outer_planes_before_relaxing": "O₂, La₂Al₂O at 1.2 Å, O at 1.4 Å, O₄ at 2.6 Å (the cut goes through a plane of O₄, and leaves it partly filled, with O₂)", "on_the_relaxed_bare_face": "each element's outermost atom lies at a depth of 0.0 Å for O, 0.9 Å for La and 1.1 Å for Al", "hse06_gap_eV": 5.24, "r2scan_rvv10_gap_without_spin_orbit_coupling_eV": 4.34, "spin_orbit_coupling_included": true, "bare_ionisation_energy_eV": 7.54, "bare_electron_affinity_eV": 2.3}, "film": {"formula": "NiB", "space_group": "Cmcm", "lattice_lengths_A": [2.908, 7.304, 2.959], "face": "(010)", "cells_in_the_ending": 1, "outer_planes_before_relaxing": "Ni, B at 0.6 Å, B at 1.6 Å, Ni at 2.1 Å", "on_the_relaxed_bare_face": "each element's outermost atom lies at a depth of 0.0 Å for Ni and 0.4 Å for B", "note": "The lattice lengths are the unstrained crystal's, and the bare levels the strained film's.", "bare_work_function_eV": 5.15}, "fit": "9 cells of NiB(010) on 2 of LaAlO₃(11-20), with [001] along [1-102], in 80.7 Å² and 248 atoms; the film is strained by +4.1% and +0.1% in the plane and −1.1% along its normal", "values": {"electron_barrier_eV": 1.83, "hole_barrier_eV": 3.42, "work_of_separation_J_per_m2": 1.04, "shortest_distance_across_A": 1.97, "interface_dipole_eV": 1.03}, "standard_errors": {}, "definitions": {"electron_barrier_eV": "The substrate's conduction edge less the Fermi level.", "hole_barrier_eV": "The Fermi level less the substrate's valence edge.", "work_of_separation_J_per_m2": "The energy to part the interface into two relaxed slabs, with the film still strained.", "shortest_distance_across_A": "The shortest distance between an atom of the substrate and one of the film.", "interface_dipole_eV": "How far joining raises the film's levels against the substrate's, from where a common vacuum level puts them."}, "search": ["the learned potential PET-MAD, with D3's dispersion, relaxed 30 placings of 3 pairs of endings, and has a work of separation of 1.23 J/m² for this one", "LaAlO₃ ends, before relaxing and in one cell of its face, in O₂, La₂Al₂O at 1.2 Å, O at 1.4 Å, O₄ at 2.6 Å (the cut goes through a plane of O₄, and leaves it partly filled, with O₂)", "NiB ends, before relaxing and in one cell of its face, in Ni, B at 0.6 Å, B at 1.6 Å, Ni at 2.1 Å"], "other_endings": ["in the same DFT with LaAlO₃ ending in O₂, La₂Al₂O at 1.4 Å, O at 1.6 Å, O₄ at 2.8 Å (the cut goes through a plane of O₄, and leaves it partly filled, with O₂), which ranks 0.08 J/m² behind: electron barrier 1.78 eV, hole barrier 3.46 eV, dipole +0.97 eV and work of separation 1.06 J/m², with a bare ionisation energy of 7.64 eV for LaAlO₃ and Ni–O nearest across (its joined cell's furthest atom, of O, moved 0.61 Å)", "in the same DFT with LaAlO₃ ending in O₂, La₂Al₂O at 1.4 Å, O at 1.6 Å, O₄ at 2.8 Å (the cut goes through a plane of O₄, and leaves it partly filled, with O₂), which ranks 0.10 J/m² behind: electron barrier 1.80 eV, hole barrier 3.44 eV, dipole +1.15 eV and work of separation 1.10 J/m², with a bare ionisation energy of 7.44 eV for LaAlO₃ and Ni–O nearest across (its joined cell's furthest atom, of O, moved 0.55 Å)"], "bonding": "shortest distance across 1.97 Å (Ni–O, the film's atom first); contacts within 1.17 times their covalent radii and 0.7 Å of both atoms' shortest: Ni–O 5.0 per nm² at 1.97–2.04 Å, Ni–La 5.0 per nm² at 3.24–3.62 Å, B–La 3.7 per nm² at 3.31–3.35 Å", "structure": {"cell_A": [[5.319, 7.558, 0.0], [-5.36, 7.558, 0.0], [0.0, 0.0, 43.2]], "symbols": "O O O La La Al Al O O O O O O La La Al Al O O O O O O La La Al Al O O O O O O La La Al Al O O O O O O La La Al Al O O O O O O La La Al Al O O O O O O La La Al Al O O O O O O La La Al Al O O O O O O La La Al Al O O O O O O La La Al Al O O O O O O La La Al Al O O O O O O La La Al Al O O O O O O La La Al Al O O O O O O La La Al Al O O O Ni B B Ni Ni B B Ni Ni B B Ni Ni B B Ni Ni B B Ni Ni B B Ni Ni B B Ni Ni B B Ni Ni B B Ni Ni B B Ni Ni B B Ni Ni B B Ni Ni B B Ni Ni B B Ni Ni B B Ni Ni B B Ni Ni B B Ni Ni B B Ni Ni B B Ni Ni B B Ni Ni B B Ni Ni B B Ni Ni B B Ni Ni B B Ni Ni B B Ni Ni B B Ni Ni B B Ni", "substrate_atoms": 140, "positions_from_the_learned_potential_A": [[1.66, 3.76, 7.11], [-1.7, 7.58, 7.12], [-0.03, 13.23, 8.02], [2.65, 5.67, 8.04], [-2.7, 9.45, 8.08], [5.11, 7.54, 8.21], [0.18, 11.36, 8.21], [-0.03, 9.45, 8.14], [-1.47, 11.38, 9.22], [1.41, 7.51, 9.23], [4.13, 7.5, 9.72], [1.18, 3.83, 9.72], [-2.69, 9.45, 10.7], [-0.03, 9.45, 10.81], [-0.03, 13.23, 10.83], [-2.7, 11.33, 10.8], [2.65, 7.57, 10.8], [2.65, 5.67, 10.9], [-4.14, 7.64, 12.02], [-1.25, 11.26, 12.02], [1.46, 3.69, 12.29], [-1.49, 7.64, 12.29], [-0.04, 13.23, 13.33], [2.65, 5.67, 13.48], [-2.7, 9.45, 13.48], [5.32, 7.56, 13.48], [-0.03, 11.34, 13.48], [-0.03, 9.45, 13.63], [-1.44, 11.44, 14.74], [1.39, 7.45, 14.74], [4.06, 7.45, 14.89], [1.25, 3.89, 14.89], [-2.7, 9.45, 16.01], [-0.03, 9.45, 16.16], [-0.04, 13.23, 16.16], [2.66, 3.78, 16.16], [2.65, 7.56, 16.16], [2.65, 5.67, 16.31], [-4.1, 7.66, 17.42], [-1.29, 11.23, 17.42], [1.4, 3.67, 17.57], [-1.43, 7.66, 17.57], [-0.04, 13.23, 18.68], [2.65, 5.67, 18.83], [-2.7, 9.45, 18.83], [5.32, 7.56, 18.83], [-0.03, 11.34, 18.83], [-0.03, 9.45, 18.98], [-1.48, 11.41, 20.05], [1.43, 7.48, 20.05], [4.09, 7.49, 20.3], [1.22, 3.85, 20.3], [-2.69, 9.44, 21.46], [-0.03, 9.45, 21.47], [-0.04, 13.22, 21.5], [-2.69, 11.34, 21.52], [2.64, 7.55, 21.52], [2.66, 5.67, 21.6], [-4.18, 7.55, 22.6], [-1.19, 11.28, 22.63], [1.47, 3.76, 23.06], [-1.49, 7.58, 23.14], [-0.06, 13.24, 24.16], [2.65, 5.67, 24.23], [-2.7, 9.43, 24.25], [-5.25, 7.58, 24.05], [-0.17, 11.33, 24.14], [-0.01, 1.89, 24.07], [-1.71, 11.34, 25.14], [1.66, 7.56, 25.14], [1.64, 11.32, 7.11], [3.64, 7.58, 7.12], [-0.01, 5.67, 8.02], [-2.69, 5.67, 8.04], [2.64, 9.45, 8.08], [-0.23, 7.54, 8.21], [0.2, 3.8, 8.21], [-0.01, 1.89, 8.14], [-1.45, 3.82, 9.22], [-3.92, 7.51, 9.23], [-1.21, 7.5, 9.72], [1.16, 11.39, 9.72], [2.65, 9.45, 10.7], [-0.0, 1.89, 10.81], [-0.01, 5.67, 10.83], [2.64, 11.33, 10.8], [-2.69, 7.57, 10.8], [-2.69, 5.67, 10.9], [1.2, 7.64, 12.02], [-1.23, 3.7, 12.02], [1.43, 11.25, 12.29], [3.85, 7.64, 12.29], [-0.02, 5.67, 13.33], [-2.68, 5.67, 13.48], [2.64, 9.45, 13.48], [-0.02, 7.56, 13.48], [-0.01, 3.78, 13.48], [-0.01, 1.89, 13.63], [-1.42, 3.89, 14.74], [-3.95, 7.45, 14.74], [-1.28, 7.45, 14.89], [1.23, 11.44, 14.89], [2.64, 9.45, 16.01], [-0.01, 1.89, 16.16], [-0.02, 5.67, 16.16], [2.64, 11.34, 16.16], [-2.69, 7.56, 16.16], [-2.68, 5.67, 16.31], [1.24, 7.66, 17.42], [-1.27, 3.67, 17.42], [1.38, 11.23, 17.57], [3.91, 7.66, 17.57], [-0.02, 5.67, 18.68], [-2.68, 5.67, 18.83], [2.64, 9.45, 18.83], [-0.02, 7.56, 18.83], [-0.01, 3.78, 18.83], [-0.01, 1.89, 18.98], [-1.47, 3.86, 20.04], [-3.9, 7.48, 20.03], [-1.24, 7.49, 20.31], [1.19, 11.41, 20.31], [2.64, 9.46, 21.46], [-0.01, 1.89, 21.46], [-0.01, 5.68, 21.5], [-2.67, 3.8, 21.51], [-2.71, 7.53, 21.51], [-2.68, 5.67, 21.61], [1.14, 7.62, 22.63], [-1.19, 3.78, 22.6], [1.44, 11.32, 23.14], [3.84, 7.57, 23.06], [0.02, 5.66, 24.16], [-2.69, 5.67, 24.32], [2.65, 9.47, 24.25], [0.12, 7.57, 24.15], [-0.12, 3.76, 24.05], [-0.02, 9.45, 24.37], [-1.51, 3.7, 25.18], [-3.86, 7.64, 25.18], [3.25, 9.03, 36.09], [0.0, 1.89, 35.68], [4.43, 8.19, 34.69], [-4.17, 8.61, 34.08], [4.43, 8.19, 32.61], [-4.17, 8.61, 32.05], [-5.06, 7.36, 31.08], [-0.0, 1.89, 30.51], [3.25, 9.04, 28.97], [-0.0, 1.89, 28.36], [4.41, 8.2, 27.41], [-4.23, 8.51, 26.93], [-0.3, 3.99, 36.09], [1.77, 4.41, 35.68], [0.89, 3.15, 34.69], [-2.4, 11.13, 34.08], [0.88, 3.15, 32.61], [-2.4, 11.13, 32.05], [-3.29, 9.87, 31.07], [1.77, 4.4, 30.52], [-0.31, 3.96, 29.03], [1.79, 4.39, 28.44], [0.92, 3.15, 27.41], [-2.37, 11.22, 26.95], [1.47, 6.51, 36.09], [3.55, 6.93, 35.68], [2.66, 5.67, 34.69], [-0.63, 13.65, 34.08], [2.66, 5.67, 32.61], [-0.62, 13.65, 32.05], [-1.52, 12.39, 31.08], [3.55, 6.95, 30.52], [1.49, 6.52, 29.04], [3.54, 6.96, 28.44], [2.66, 5.67, 27.47], [-0.63, 13.67, 27.06], [-2.68, 5.67, 36.09], [-0.6, 6.09, 35.68], [-1.49, 4.83, 34.69], [0.58, 5.25, 34.08], [-1.49, 4.83, 32.61], [0.58, 5.25, 32.05], [-0.3, 3.99, 31.08], [-0.59, 6.09, 30.53], [-2.68, 5.67, 29.09], [-0.57, 6.08, 28.49], [-1.53, 4.89, 27.54], [0.59, 5.23, 27.06], [-0.9, 8.19, 36.09], [1.17, 8.61, 35.68], [0.28, 7.35, 34.69], [2.36, 7.77, 34.08], [0.28, 7.35, 32.61], [2.36, 7.77, 32.05], [1.47, 6.51, 31.08], [1.18, 8.61, 30.52], [-0.9, 8.22, 29.07], [1.18, 8.62, 28.41], [0.26, 7.36, 27.54], [2.35, 7.68, 26.95], [0.87, 10.71, 36.09], [-2.38, 3.57, 35.68], [2.06, 9.87, 34.69], [-1.19, 2.73, 34.08], [2.05, 9.87, 32.61], [-1.19, 2.73, 32.05], [3.25, 9.03, 31.07], [-2.38, 3.56, 30.52], [0.86, 10.68, 29.07], [-2.38, 3.57, 28.41], [2.04, 9.88, 27.46], [-1.12, 2.85, 26.94], [-5.06, 7.35, 36.09], [-2.98, 7.77, 35.68], [-3.87, 6.51, 34.69], [-1.8, 6.93, 34.08], [-3.87, 6.51, 32.61], [-1.79, 6.93, 32.05], [-2.68, 5.67, 31.1], [-2.98, 7.79, 30.52], [-5.05, 7.38, 29.03], [-2.98, 7.78, 28.41], [-3.83, 6.46, 27.54], [-1.7, 6.93, 27.08], [-3.28, 9.87, 36.09], [-1.21, 10.29, 35.68], [-2.09, 9.03, 34.69], [-0.02, 9.45, 34.08], [-2.1, 9.03, 32.61], [-0.02, 9.45, 32.05], [-0.91, 8.19, 31.09], [-1.22, 10.29, 30.52], [-3.29, 9.86, 28.97], [-1.22, 10.28, 28.42], [-2.08, 9.02, 27.46], [-0.02, 9.46, 26.99], [-1.51, 12.39, 36.09], [0.56, 12.81, 35.68], [-0.32, 11.55, 34.69], [1.75, 11.97, 34.08], [-0.33, 11.55, 32.61], [1.75, 11.97, 32.05], [0.87, 10.71, 31.09], [0.55, 12.81, 30.53], [-1.53, 12.38, 29.04], [0.54, 12.83, 28.49], [-0.3, 11.54, 27.54], [1.66, 11.98, 27.08]], "relaxed_positions_A": [[1.66, 3.76, 7.11], [-1.7, 7.58, 7.12], [-0.03, 13.23, 8.02], [2.65, 5.67, 8.04], [-2.7, 9.45, 8.08], [5.11, 7.54, 8.21], [0.18, 11.36, 8.21], [-0.03, 9.45, 8.14], [-1.47, 11.38, 9.22], [1.41, 7.51, 9.23], [4.13, 7.5, 9.72], [1.18, 3.83, 9.72], [-2.69, 9.45, 10.7], [-0.03, 9.45, 10.81], [-0.03, 13.23, 10.83], [-2.7, 11.33, 10.8], [2.65, 7.57, 10.8], [2.65, 5.67, 10.9], [-4.14, 7.64, 12.02], [-1.25, 11.26, 12.02], [1.46, 3.69, 12.29], [-1.49, 7.64, 12.29], [-0.04, 13.23, 13.33], [2.65, 5.67, 13.48], [-2.7, 9.45, 13.48], [5.32, 7.56, 13.48], [-0.03, 11.34, 13.48], [-0.03, 9.45, 13.63], [-1.44, 11.44, 14.74], [1.39, 7.45, 14.74], [4.06, 7.45, 14.89], [1.25, 3.89, 14.89], [-2.7, 9.45, 16.01], [-0.03, 9.45, 16.16], [-0.04, 13.23, 16.16], [2.66, 3.78, 16.16], [2.65, 7.56, 16.16], [2.65, 5.67, 16.31], [-4.1, 7.66, 17.42], [-1.29, 11.23, 17.42], [1.4, 3.67, 17.57], [-1.43, 7.66, 17.57], [-0.04, 13.23, 18.68], [2.65, 5.67, 18.83], [-2.7, 9.45, 18.83], [5.32, 7.56, 18.83], [-0.03, 11.34, 18.83], [-0.03, 9.45, 18.98], [-1.49, 11.41, 20.04], [1.44, 7.48, 20.04], [4.1, 7.49, 20.3], [1.21, 3.85, 20.3], [-2.69, 9.44, 21.45], [-0.02, 9.45, 21.49], [-0.03, 13.22, 21.51], [-2.69, 11.35, 21.52], [2.64, 7.55, 21.52], [2.65, 5.67, 21.6], [-4.17, 7.57, 22.61], [-1.19, 11.29, 22.62], [1.47, 3.76, 23.07], [-1.49, 7.57, 23.14], [-0.06, 13.24, 24.15], [2.66, 5.67, 24.22], [-2.7, 9.43, 24.25], [-5.24, 7.58, 24.06], [-0.18, 11.33, 24.14], [-0.0, 1.89, 24.08], [-1.7, 11.33, 25.16], [1.66, 7.57, 25.16], [1.64, 11.32, 7.11], [3.64, 7.58, 7.12], [-0.01, 5.67, 8.02], [-2.69, 5.67, 8.04], [2.64, 9.45, 8.08], [-0.23, 7.54, 8.21], [0.2, 3.8, 8.21], [-0.01, 1.89, 8.14], [-1.45, 3.82, 9.22], [-3.92, 7.51, 9.23], [-1.21, 7.5, 9.72], [1.16, 11.39, 9.72], [2.65, 9.45, 10.7], [-0.0, 1.89, 10.81], [-0.01, 5.67, 10.83], [2.64, 11.33, 10.8], [-2.69, 7.57, 10.8], [-2.69, 5.67, 10.9], [1.2, 7.64, 12.02], [-1.23, 3.7, 12.02], [1.43, 11.25, 12.29], [3.85, 7.64, 12.29], [-0.02, 5.67, 13.33], [-2.68, 5.67, 13.48], [2.64, 9.45, 13.48], [-0.02, 7.56, 13.48], [-0.01, 3.78, 13.48], [-0.01, 1.89, 13.63], [-1.42, 3.89, 14.74], [-3.95, 7.45, 14.74], [-1.28, 7.45, 14.89], [1.23, 11.44, 14.89], [2.64, 9.45, 16.01], [-0.01, 1.89, 16.16], [-0.02, 5.67, 16.16], [2.64, 11.34, 16.16], [-2.69, 7.56, 16.16], [-2.68, 5.67, 16.31], [1.24, 7.66, 17.42], [-1.27, 3.67, 17.42], [1.38, 11.23, 17.57], [3.91, 7.66, 17.57], [-0.02, 5.67, 18.68], [-2.68, 5.67, 18.83], [2.64, 9.45, 18.83], [-0.02, 7.56, 18.83], [-0.01, 3.78, 18.83], [-0.01, 1.89, 18.98], [-1.48, 3.86, 20.03], [-3.89, 7.48, 20.03], [-1.23, 7.49, 20.31], [1.18, 11.41, 20.31], [2.64, 9.46, 21.45], [-0.0, 1.89, 21.48], [-0.02, 5.67, 21.51], [-2.67, 3.8, 21.52], [-2.7, 7.53, 21.52], [-2.68, 5.67, 21.61], [1.15, 7.61, 22.62], [-1.19, 3.77, 22.61], [1.44, 11.33, 23.14], [3.84, 7.58, 23.07], [0.01, 5.66, 24.15], [-2.68, 5.67, 24.34], [2.65, 9.47, 24.25], [0.13, 7.57, 24.14], [-0.13, 3.76, 24.06], [-0.02, 9.45, 24.28], [-1.51, 3.69, 25.22], [-3.86, 7.64, 25.22], [3.24, 9.03, 36.16], [-0.0, 1.89, 35.76], [4.43, 8.19, 34.77], [-4.18, 8.61, 34.16], [4.43, 8.19, 32.69], [-4.17, 8.61, 32.13], [-5.06, 7.36, 31.15], [-0.0, 1.89, 30.57], [3.24, 9.04, 29.06], [-0.0, 1.89, 28.46], [4.4, 8.21, 27.45], [-4.28, 8.57, 26.99], [-0.3, 3.99, 36.16], [1.77, 4.41, 35.76], [0.89, 3.15, 34.77], [-2.4, 11.13, 34.16], [0.88, 3.15, 32.69], [-2.4, 11.13, 32.13], [-3.29, 9.87, 31.14], [1.77, 4.4, 30.58], [-0.3, 3.96, 29.1], [1.78, 4.38, 28.51], [0.92, 3.13, 27.45], [-2.45, 11.24, 26.99], [1.47, 6.51, 36.16], [3.55, 6.93, 35.76], [2.66, 5.67, 34.77], [-0.63, 13.65, 34.16], [2.66, 5.67, 32.69], [-0.63, 13.65, 32.13], [-1.52, 12.39, 31.16], [3.55, 6.94, 30.58], [1.49, 6.52, 29.11], [3.54, 6.96, 28.51], [2.66, 5.67, 27.53], [-0.63, 13.66, 27.16], [-2.68, 5.67, 36.16], [-0.61, 6.09, 35.76], [-1.49, 4.83, 34.77], [0.58, 5.25, 34.16], [-1.5, 4.83, 32.69], [0.58, 5.25, 32.13], [-0.3, 3.98, 31.15], [-0.6, 6.08, 30.6], [-2.68, 5.67, 29.15], [-0.57, 6.07, 28.58], [-1.52, 4.87, 27.6], [0.58, 5.24, 27.16], [-0.91, 8.19, 36.16], [1.17, 8.61, 35.76], [0.28, 7.35, 34.77], [2.35, 7.77, 34.16], [0.28, 7.35, 32.69], [2.36, 7.77, 32.13], [1.47, 6.51, 31.16], [1.18, 8.61, 30.58], [-0.9, 8.2, 29.15], [1.2, 8.61, 28.45], [0.26, 7.36, 27.58], [2.4, 7.65, 26.99], [0.87, 10.71, 36.16], [-2.38, 3.57, 35.76], [2.06, 9.87, 34.77], [-1.19, 2.73, 34.16], [2.05, 9.87, 32.69], [-1.19, 2.73, 32.13], [3.24, 9.03, 31.14], [-2.37, 3.57, 30.58], [0.86, 10.7, 29.15], [-2.36, 3.55, 28.45], [2.02, 9.9, 27.51], [-1.08, 2.77, 26.99], [-5.06, 7.35, 36.16], [-2.98, 7.77, 35.76], [-3.87, 6.51, 34.77], [-1.8, 6.93, 34.16], [-3.87, 6.51, 32.69], [-1.79, 6.93, 32.13], [-2.68, 5.67, 31.17], [-3.0, 7.78, 30.58], [-5.06, 7.39, 29.1], [-3.01, 7.8, 28.45], [-3.85, 6.48, 27.6], [-1.7, 6.91, 27.18], [-3.28, 9.87, 36.16], [-1.21, 10.29, 35.76], [-2.1, 9.03, 34.77], [-0.02, 9.45, 34.16], [-2.1, 9.03, 32.69], [-0.02, 9.45, 32.13], [-0.91, 8.19, 31.17], [-1.22, 10.29, 30.58], [-3.28, 9.87, 29.06], [-1.24, 10.29, 28.45], [-2.07, 9.0, 27.51], [-0.02, 9.45, 27.1], [-1.51, 12.39, 36.16], [0.56, 12.81, 35.76], [-0.32, 11.55, 34.77], [1.75, 11.97, 34.16], [-0.33, 11.55, 32.69], [1.75, 11.97, 32.13], [0.86, 10.71, 31.17], [0.55, 12.82, 30.6], [-1.54, 12.38, 29.11], [0.52, 12.83, 28.58], [-0.3, 11.54, 27.58], [1.66, 11.99, 27.18]], "largest_force_eV_per_A": 0.036}, "notes_on_the_results": {"warnings": ["LaAlO₃'s bare levels, and so the dipole, are those of its partly filled plane, and may be far from a real surface's. So may the line-up, where the crystals hardly bond."]}, "run_times": ["structure search with the learned potential PET-MAD and D3 (248 atoms): 762 s on 16 vCPUs (AMD EPYC).", "r²SCAN+rVV10 potentials and edges of a bulk crystal in our DFT code (10 atoms): 9 s on 16 vCPUs (Intel Xeon).", "HSE06 band edges of a bulk crystal in our DFT code (10 atoms): 6 s on 16 vCPUs (AMD EPYC).", "r²SCAN+rVV10 relaxation of a slab in our DFT code, 7 runs (108 to 248 atoms): 48 to 667 s each on 16 vCPUs (AMD EPYC, Intel Xeon).", "r²SCAN+rVV10 single point of a slab in our DFT code, 3 runs (248 atoms): 302 to 513 s each on 60 vCPUs (AMD EPYC, Intel Xeon).", "r²SCAN+rVV10 single point of a slab in our DFT code, 4 runs (108 to 140 atoms): 46 to 127 s each on 16 vCPUs (AMD EPYC)."]}